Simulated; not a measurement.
{"material": "Fd-3m ZnGa₂O₄(100) on Fm-3m PbSe(100)", "family": "junctions of semiconductors and insulators", "design": {"substrate": "PbSe", "film": "ZnGa2O4", "fit": 1}, "method": "One abrupt interface between two stoichiometric slabs in vacuum, at 0 K, with the film strained to the substrate. Indices are on the axes of each space group's standard setting. Each crystal was relaxed beforehand in r²SCAN+rVV10 in VASP. The learned potential PET-MAD ranked its faces and endings, and with D3 chose the arrangement, and but for magnetic metals and some other magnets set the film's thinning and inner displacements and each slab's far face, which DFT holds as they are. r²SCAN+rVV10 in our DFT code (PAW, 480 eV, dipole correction) relaxed up to 6 Å on each side of the interface, and the same atoms of each slab alone, for up to three pairs of endings. The values are those of the pair with the highest work of separation less the cost of its two cuts, which is the potential's less what the bare slabs gain in DFT. That pair's bare film is then compared, by its shape, with a table, made once beforehand, of the substrates that this library's calculations relaxed for the same cut of its face. Here the most like of them lies clearly above the lowest in a cell that tiles this one, of those with no more paired anions. So the film is also started from that lowest slab, strained to fit, and relaxed and run in the same way as the search's. It ends 0.51 J/m² lower, so the work of separation, the film's bare levels and the dipole are that film's. The field that carries the film's band edges to the interface in the joined cell is still fitted with the search's own film. Band edges are those of the unstrained bulk crystals in HSE06, plus any spin–orbit shift, lined up by the atoms' potentials in each slab's middle, and followed to the interface along any field there. The spin–orbit shifts of PbSe are HSE06's own, on that build. They're how far the whole zone's edges move, against the mean potential, when the coupling is turned on. The spin–orbit shifts of ZnGa₂O₄ are from r²SCAN in VASP. For ZnGa₂O₄, VASP's first run ended with a residual of over 0.02 in its density, so the shifts are a second's, which left the kinetic energy's density unmixed.", "check_against_measurements": {"summary": "The valence offsets were compared with published measurements on 103 pairs, whatever face was measured, and the conduction offsets on 40, many of them derived from measured gaps. They were 0.91 and 0.93 eV off (root mean square). Half of the valence offsets were within 0.38 eV, but 19 missed by over 1 eV, and the worst by 3.9 eV. Sorted afterwards, those with a face that is said to be made neutral by a partly filled plane, or with a warning of a field, did no better than predicting no change, and those with a gap of over 6 eV were about 1.2 eV off. The work and the dipole are unchecked. About a fifth of the library was added after this comparison: most of its magnets, ordered alloys and semimetals, every crystal of over 24 atoms, and those with Pr, Nd or a noble gas.", "properties": {"valence offset": {"bar": "missed, with a mean error in a change of 0.92 eV, against a bar of 0.35 and 1.76 for predicting no change", "least_change_taken_as_resolved": "0.95 eV"}, "conduction offset": {"bar": "missed, with a mean error in a change of 0.70 eV, against a bar of 0.35 and 1.42 for predicting no change", "least_change_taken_as_resolved": "0.95 eV"}}}, "known_limit": "Our DFT code often warns that a k-mesh, which is shifted off Γ, lacks the crystal's symmetry. For 107 bulk crystals with that warning, the HSE06 gaps were within 0.1 eV of VASP's. Its effect on the slabs is untested.", "warnings": ["Nothing tests how far the two crystals would react in time, or whether this interface could be grown. Other faces, endings or oxygen contents can give very different values."], "caution": "Some of these results are doubtful; see the notes after them.", "substrate": {"formula": "PbSe", "space_group": "Fm-3m", "lattice_lengths_A": [6.145, 6.145, 6.145], "face": "(100)", "cells_in_the_ending": 1, "outer_planes_before_relaxing": "PbSe, PbSe at 3.1 Å", "on_the_relaxed_bare_face": "each element's outermost atom lies at a depth of 0.0 Å for Se and 0.1 Å for Pb", "hse06_gap_eV": 0.15, "r2scan_rvv10_gap_without_spin_orbit_coupling_eV": 0.57, "spin_orbit_coupling_included": true, "bare_ionisation_energy_eV": 4.52, "bare_electron_affinity_eV": 4.36}, "film": {"formula": "ZnGa2O4", "space_group": "Fd-3m", "lattice_lengths_A": [8.322, 8.322, 8.322], "face": "(100)", "cells_in_the_ending": 1, "outer_planes_before_relaxing": "GaO₂, Zn at 1.1 Å, Ga₂O₄ at 2.2 Å (the cut goes through a plane of Ga₂O₄, and leaves it partly filled, with GaO₂)", "on_the_relaxed_bare_face": "each element's outermost atom lies at a depth of 0.0 Å for O, 1.0 Å for Ga and 1.5 Å for Zn", "note": "The lattice lengths are the unstrained crystal's, and the bare levels the strained film's.", "hse06_gap_eV": 4.41, "r2scan_rvv10_gap_without_spin_orbit_coupling_eV": 3.2, "spin_orbit_coupling_included": true, "bare_ionisation_energy_eV": 8.74, "bare_electron_affinity_eV": 4.33}, "fit": "1 cell of ZnGa₂O₄(100) on 2 of PbSe(100), with [01-1] along [001], in 37.8 Å² and 95 atoms; the film is strained by +4.4% and +4.4% in the plane and −5.2% along its normal", "values": {"valence_offset_eV": null, "conduction_offset_eV": null, "work_of_separation_J_per_m2": null, "shortest_distance_across_A": null, "interface_dipole_eV": null, "alignment": null}, "standard_errors": {}, "definitions": {"valence_offset_eV": "The film's valence edge less the substrate's.", "conduction_offset_eV": "The film's conduction edge less the substrate's.", "work_of_separation_J_per_m2": "The energy to part the interface into two relaxed slabs, with the film still strained.", "shortest_distance_across_A": "The shortest distance between an atom of the substrate and one of the film.", "interface_dipole_eV": "How far joining raises the film's levels against the substrate's, from where a common vacuum level puts them."}, "search": ["PbSe ends, before relaxing and in one cell of its face, in PbSe, PbSe at 3.1 Å", "ZnGa₂O₄ ends, before relaxing and in one cell of its face, in GaO₂, Zn at 1.1 Å, Ga₂O₄ at 2.2 Å (the cut goes through a plane of Ga₂O₄, and leaves it partly filled, with GaO₂)"], "other_endings": null, "bonding": null, "structure": {"cell_A": [[4.345, 4.345, 0.0], [-4.345, 4.345, 0.0], [0.0, 0.0, 56.0]], "symbols": "Pb Se Pb Se Pb Se Pb Se Pb Se Pb Se Pb Se Pb Se Pb Se Pb Se Pb Se Pb Se Pb Se Pb Se Pb Se Pb Se O Ga O Zn O O Ga Ga O O Zn O O Ga Ga O O Zn O O Ga Ga O O Zn O O Ga Ga O O Zn O O Ga Ga O O Zn O O Ga Ga O O Zn O O Ga Ga O O Zn O O Ga Ga O O Zn O Ga O", "substrate_atoms": 32, "positions_from_the_learned_potential_A": [[2.17, 2.17, 7.02], [-0.0, 8.68, 7.0], [4.34, 4.34, 9.9], [2.17, 2.17, 9.91], [2.17, 2.17, 13.11], [0.0, 0.0, 13.11], [0.0, 0.0, 16.18], [2.17, 2.17, 16.18], [2.17, 2.17, 19.26], [0.0, 0.0, 19.26], [0.0, 0.0, 22.33], [2.17, 2.17, 22.33], [-2.11, 6.54, 25.23], [4.31, 4.31, 25.29], [0.26, 0.26, 28.6], [-2.0, 6.36, 29.75], [2.17, 6.52, 7.02], [-0.0, 4.34, 7.0], [-0.0, 4.34, 9.9], [2.17, 6.51, 9.91], [-2.17, 2.17, 13.11], [0.0, 4.35, 13.11], [0.0, 4.35, 16.18], [-2.17, 2.17, 16.18], [-2.17, 2.17, 19.26], [0.0, 4.35, 19.26], [0.0, 4.35, 22.33], [-2.17, 2.17, 22.33], [-2.16, 2.17, 25.56], [-0.03, 4.38, 25.33], [0.07, 4.53, 28.86], [-2.11, 2.18, 28.49], [0.42, 2.77, 49.0], [0.15, 4.42, 48.55], [-0.05, 6.16, 48.68], [0.98, 1.7, 47.57], [-2.1, 2.14, 46.74], [0.43, 4.53, 46.64], [0.29, 6.72, 46.91], [2.39, 4.61, 46.51], [2.52, 2.61, 46.67], [0.11, 0.12, 46.77], [-0.9, 3.32, 45.71], [2.63, 4.39, 44.66], [0.15, 6.84, 44.87], [-4.04, 4.49, 44.76], [-1.85, 6.68, 44.75], [-2.02, 4.64, 44.73], [0.42, 2.17, 44.72], [1.33, 5.64, 43.77], [-2.01, 6.55, 42.82], [-3.92, 4.63, 42.82], [0.29, 2.33, 42.79], [-1.88, 4.5, 42.79], [-1.75, 2.46, 42.75], [0.16, 4.38, 42.75], [-0.79, 7.76, 41.8], [-1.75, 4.37, 40.85], [0.17, 2.46, 40.85], [0.29, 4.5, 40.82], [-1.88, 2.33, 40.82], [2.34, 4.63, 40.78], [0.42, 6.54, 40.78], [-2.97, 5.59, 39.83], [-2.01, 2.2, 38.88], [0.42, 4.63, 38.88], [0.29, 6.68, 38.84], [2.47, 4.5, 38.84], [-1.75, 6.8, 38.81], [-4.18, 4.38, 38.81], [-0.79, 3.42, 37.86], [2.59, 4.37, 36.91], [0.17, 6.81, 36.91], [-4.05, 4.5, 36.87], [-1.88, 6.68, 36.87], [-2.0, 4.63, 36.83], [0.42, 2.2, 36.83], [1.34, 5.55, 35.92], [-2.01, 6.53, 34.91], [-3.89, 4.64, 34.93], [0.3, 2.35, 34.9], [-1.88, 4.5, 34.92], [-1.75, 2.46, 34.97], [0.13, 4.36, 34.8], [-0.68, 7.67, 34.0], [-1.82, 4.32, 32.9], [0.03, 2.39, 32.94], [0.18, 4.59, 32.83], [-1.96, 2.23, 33.11], [2.4, 4.56, 33.0], [0.51, 6.49, 32.95], [-3.24, 5.36, 31.99], [0.72, 4.43, 31.01], [2.51, 4.01, 31.2], [-0.17, 0.2, 30.79]], "relaxed_positions_A": [[2.17, 2.17, 7.02], [-0.0, 8.68, 7.0], [4.34, 4.34, 9.9], [2.17, 2.17, 9.91], [2.17, 2.17, 13.11], [0.0, 0.0, 13.11], [0.0, 0.0, 16.18], [2.17, 2.17, 16.18], [2.17, 2.17, 19.26], [0.0, 0.0, 19.26], [0.0, 0.0, 22.33], [2.17, 2.17, 22.33], [-2.14, 6.54, 25.22], [4.31, 4.31, 25.31], [0.27, 0.22, 28.55], [-1.99, 6.37, 29.72], [2.17, 6.52, 7.02], [-0.0, 4.34, 7.0], [-0.0, 4.34, 9.9], [2.17, 6.51, 9.91], [-2.17, 2.17, 13.11], [0.0, 4.35, 13.11], [0.0, 4.35, 16.18], [-2.17, 2.17, 16.18], [-2.17, 2.17, 19.26], [0.0, 4.35, 19.26], [0.0, 4.35, 22.33], [-2.17, 2.17, 22.33], [-2.15, 2.15, 25.5], [-0.01, 4.35, 25.37], [0.07, 4.47, 28.79], [-2.06, 2.08, 28.57], [0.42, 2.78, 48.95], [0.15, 4.43, 48.5], [-0.05, 6.16, 48.63], [0.99, 1.71, 47.53], [-2.1, 2.15, 46.69], [0.43, 4.54, 46.59], [0.29, 6.73, 46.86], [2.39, 4.62, 46.47], [2.52, 2.62, 46.62], [0.11, 0.13, 46.72], [-0.89, 3.33, 45.67], [2.63, 4.4, 44.61], [0.15, 6.84, 44.82], [-4.03, 4.49, 44.71], [-1.85, 6.69, 44.71], [-2.02, 4.65, 44.69], [0.42, 2.18, 44.67], [1.33, 5.65, 43.72], [-2.01, 6.56, 42.78], [-3.92, 4.64, 42.78], [0.3, 2.34, 42.74], [-1.88, 4.51, 42.74], [-1.75, 2.47, 42.71], [0.16, 4.39, 42.71], [-0.79, 7.77, 41.76], [-1.75, 4.38, 40.8], [0.17, 2.47, 40.81], [0.29, 4.51, 40.77], [-1.88, 2.34, 40.77], [2.34, 4.64, 40.73], [0.42, 6.55, 40.73], [-2.97, 5.6, 39.78], [-2.01, 2.21, 38.83], [0.43, 4.64, 38.83], [0.3, 6.68, 38.8], [2.47, 4.51, 38.8], [-1.75, 6.81, 38.76], [-4.18, 4.39, 38.76], [-0.79, 3.43, 37.81], [2.59, 4.38, 36.86], [0.17, 6.82, 36.86], [-4.05, 4.51, 36.82], [-1.88, 6.69, 36.82], [-2.0, 4.64, 36.79], [0.42, 2.21, 36.79], [1.34, 5.56, 35.84], [-2.01, 6.54, 34.87], [-3.9, 4.64, 34.9], [0.3, 2.36, 34.84], [-1.88, 4.51, 34.86], [-1.74, 2.47, 34.92], [0.13, 4.36, 34.76], [-0.69, 7.7, 33.91], [-1.81, 4.34, 32.87], [0.04, 2.4, 32.9], [0.18, 4.6, 32.78], [-1.95, 2.25, 33.05], [2.39, 4.58, 32.93], [0.51, 6.5, 32.93], [-3.2, 5.4, 31.89], [0.69, 4.43, 30.97], [2.49, 4.08, 31.11], [-0.15, 0.19, 30.77]], "largest_force_eV_per_A": 0.03}, "notes_on_the_results": {"warnings": ["Spin–orbit coupling may close or invert PbSe's gap, so its edges may be out by a few tenths of an eV.", "ZnGa₂O₄'s bare levels, and so the dipole, are those of its partly filled plane, and may be far from a real surface's. So may the line-up, where the crystals hardly bond.", "The joined cell has rearranged, moving an atom of Se in PbSe by 1.3 Å, and another search could end elsewhere.", "Alone, the slab of ZnGa₂O₄ has rearranged, moving an atom of O by 2.9 Å. Its bare levels are that slab's, and the work is measured against it.", "The joined cell is the search's own, and wasn't started again from the lower bare film, so it may not be the lowest. A lower one would have a higher work, and could have another line-up and dipole.", "The comparison with measurements had each search's own bare slabs and joined cell, so it doesn't test a work that is found this way.", "The comparison with measurements had no search of the whole zone, and took every spin–orbit shift from r²SCAN, so it doesn't test how the edges of PbSe are found here."], "why_null": "Values of valence_offset_eV, conduction_offset_eV, work_of_separation_J_per_m2, shortest_distance_across_A, interface_dipole_eV, alignment, other_endings and bonding that aren't known to be sound are left out."}, "run_times": ["structure search with the learned potential PET-MAD and D3 (95 atoms): 315 s on 16 vCPUs (AMD EPYC).", "r²SCAN+rVV10 potentials and edges of a bulk crystal in our DFT code, 2 runs (2 to 14 atoms): 4 s each on 16 vCPUs (AMD EPYC).", "HSE06 band edges of a bulk crystal in our DFT code, 2 runs (2 to 14 atoms): 6 to 18 s each on 16 vCPUs (AMD EPYC, Intel Xeon).", "r²SCAN+rVV10 relaxation of a slab in our DFT code, 5 runs (32 to 95 atoms): 81 to 547 s each on 16 vCPUs (AMD EPYC, Intel Xeon).", "r²SCAN+rVV10 single point of a slab in our DFT code, 5 runs (32 to 95 atoms): 15 to 123 s each on 16 vCPUs (AMD EPYC, Intel Xeon).", "r²SCAN+rVV10 relaxation of the film that starts from the table's slab in our DFT code (63 atoms): 95 s on 16 vCPUs (Intel Xeon).", "r²SCAN+rVV10 single point of the film that starts from the table's slab in our DFT code (63 atoms): 79 s on 16 vCPUs (Intel Xeon).", "HSE06 band edges of PbSe, at listed points and over the zone, in our DFT code (2 atoms): 9 s on 16 vCPUs (Intel Xeon).", "HSE06 band edges of PbSe over the zone, without and with spin–orbit coupling, each started from r²SCAN, in our DFT code (2 atoms): 41 s on 16 vCPUs (Intel Xeon).", "HSE06 band edges of ZnGa₂O₄, at listed points and over the zone, in our DFT code (14 atoms): 19 s on 16 vCPUs (AMD EPYC)."]}